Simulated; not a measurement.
{"material": "Pnnm CaBr₂(100) on P-1 HfZrO₄(110) [baddeleyite (110)]", "family": "junctions of semiconductors and insulators", "design": {"substrate": "HfZrO4", "film": "CaBr2", "fit": 1}, "method": "One abrupt interface between two stoichiometric slabs in vacuum, at 0 K, with the film strained to the substrate. Indices are on the axes of each space group's standard setting. Each crystal was relaxed beforehand in r²SCAN+rVV10 in VASP. The learned potential PET-MAD ranked its faces and endings, and with D3 chose the arrangement, and but for magnetic metals and some other magnets set the film's thinning and inner displacements and each slab's far face, which DFT holds as they are. r²SCAN+rVV10 in our DFT code (PAW, 480 eV, dipole correction) relaxed up to 6 Å on each side of the interface, and the same atoms of each slab alone, for up to three pairs of endings. The values are those of the pair with the highest work of separation less the cost of its two cuts, which is the potential's less what the bare slabs gain in DFT. Band edges are those of the unstrained bulk crystals in HSE06, plus any spin–orbit shift from r²SCAN in VASP, lined up by the atoms' potentials in each slab's middle, and followed to the interface along any field there.", "check_against_measurements": {"summary": "The valence offsets were compared with published measurements on 103 pairs, whatever face was measured, and the conduction offsets on 40, many of them derived from measured gaps. They were 0.91 and 0.93 eV off (root mean square). Half of the valence offsets were within 0.38 eV, but 19 missed by over 1 eV, and the worst by 3.9 eV. Sorted afterwards, those with a face that is said to be made neutral by a partly filled plane, or with a warning of a field, did no better than predicting no change, and those with a gap of over 6 eV were about 1.2 eV off. The work and the dipole are unchecked. About a fifth of the library was added after this comparison: most of its magnets, ordered alloys and semimetals, every crystal of over 24 atoms, and those with Pr, Nd or a noble gas.", "properties": {"valence offset": {"bar": "missed, with a mean error in a change of 0.92 eV, against a bar of 0.35 and 1.76 for predicting no change", "least_change_taken_as_resolved": "0.95 eV"}, "conduction offset": {"bar": "missed, with a mean error in a change of 0.70 eV, against a bar of 0.35 and 1.42 for predicting no change", "least_change_taken_as_resolved": "0.95 eV"}}}, "warnings": ["HfZrO₄ is a small ordered cell, which stands for a crystal whose mixed atoms are usually disordered. Its gap and band edges may differ from a random one's by a few tenths of an eV.", "Nothing tests how far the two crystals would react in time, or whether this interface could be grown. Other faces, endings or oxygen contents can give very different values."], "caution": "Some of these results are doubtful; see the notes after them.", "substrate": {"formula": "HfZrO4", "space_group": "P-1", "lattice_lengths_A": [5.118, 5.194, 5.295], "face": "(110)", "cells_in_the_ending": 1, "outer_planes_before_relaxing": "ZrO₃, Hf at 0.5 Å, O at 0.8 Å, O at 1.5 Å", "on_the_relaxed_bare_face": "each element's outermost atom lies at a depth of 0.0 Å for O, 0.4 Å for Zr and 0.5 Å for Hf", "hse06_gap_eV": 5.37, "r2scan_rvv10_gap_without_spin_orbit_coupling_eV": 4.29, "spin_orbit_coupling_included": true, "bare_ionisation_energy_eV": 6.95, "bare_electron_affinity_eV": 1.58}, "film": {"formula": "CaBr2", "space_group": "Pnnm", "lattice_lengths_A": [6.596, 6.896, 4.333], "face": "(100)", "cells_in_the_ending": 1, "outer_planes_before_relaxing": "Br, Ca at 1.5 Å, Br at 3.0 Å", "on_the_relaxed_bare_face": "each element's outermost atom lies at a depth of 0.0 Å for Br and 1.8 Å for Ca", "note": "The lattice lengths are the unstrained crystal's, and the bare levels the strained film's.", "hse06_gap_eV": 5.89, "r2scan_rvv10_gap_without_spin_orbit_coupling_eV": 5.06, "spin_orbit_coupling_included": true, "bare_ionisation_energy_eV": 8.6, "bare_electron_affinity_eV": 2.72}, "fit": "4 cells of CaBr₂(100) on 3 of HfZrO₄(110), with [001] along [1-1-1], in 114.9 Å² and 252 atoms; the film is strained by −1.4% and −2.5% in the plane and +2.4% along its normal", "values": {"valence_offset_eV": 0.23, "conduction_offset_eV": 0.74, "work_of_separation_J_per_m2": 0.94, "shortest_distance_across_A": 2.22, "interface_dipole_eV": 1.88, "alignment": "staggered (type II), with the lower conduction edge in HfZrO₄ and the higher valence edge in CaBr₂"}, "standard_errors": {}, "definitions": {"valence_offset_eV": "The film's valence edge less the substrate's.", "conduction_offset_eV": "The film's conduction edge less the substrate's.", "work_of_separation_J_per_m2": "The energy to part the interface into two relaxed slabs, with the film still strained.", "shortest_distance_across_A": "The shortest distance between an atom of the substrate and one of the film.", "interface_dipole_eV": "How far joining raises the film's levels against the substrate's, from where a common vacuum level puts them."}, "search": ["the learned potential PET-MAD, with D3's dispersion, relaxed 32 placings, and has a work of separation of 0.89 J/m² for this one", "HfZrO₄ ends, before relaxing and in one cell of its face, in ZrO₃, Hf at 0.5 Å, O at 0.8 Å, O at 1.5 Å", "CaBr₂ ends, before relaxing and in one cell of its face, in Br, Ca at 1.5 Å, Br at 3.0 Å", "HfZrO₄'s indices are on its ordered cell's axes, and its (110) is the (110) face of its parent baddeleyite"], "other_endings": [], "bonding": "shortest distance across 2.22 Å (Ca–O, the film's atom first); contacts within 1.17 times their covalent radii and 0.7 Å of both atoms' shortest: Ca–O 6.1 per nm² at 2.22–2.42 Å, Br–Zr 3.5 per nm² at 2.68–3.04 Å, Br–Hf 2.6 per nm² at 2.75–2.92 Å", "structure": {"cell_A": [[-4.474, 7.237, 0.0], [-11.41, -7.237, 0.0], [0.0, 0.0, 51.2]], "symbols": "O O O Zr Hf O O Hf Zr O O O O O O Zr Hf O O Hf Zr O O O O O O Zr Hf O O Hf Zr O O O O O O Zr Hf O O Hf Zr O O O O O O Zr Hf O O Hf Zr O O O O O O Zr Hf O O Hf Zr O O O O O O Zr Hf O O Hf Zr O O O O O O Zr Hf O O Hf Zr O O O O O O Zr Hf O O Hf Zr O O O O O O Zr Hf O O Hf Zr O O O O O O Zr Hf O O Hf Zr O O O O O O Zr Hf O O Hf Zr O O O O O O Zr Hf O O Hf Zr O O O O O O Zr Hf O O Hf Zr O O O O O O Zr Hf O O Hf Zr O O O Br Ca Br Br Ca Br Br Ca Br Br Ca Br Br Ca Br Br Ca Br Br Ca Br Br Ca Br Br Ca Br Br Ca Br Br Ca Br Br Ca Br Br Ca Br Br Ca Br Br Ca Br Br Ca Br Br Ca Br Br Ca Br Br Ca Br Br Ca Br Br Ca Br Br Ca Br Br Ca Br Br Ca Br", "substrate_atoms": 180, "positions_from_the_learned_potential_A": [[-8.02, 4.17, 6.6], [-5.51, 4.26, 6.65], [-3.84, -0.1, 6.73], [-6.69, 2.58, 6.97], [-2.31, -1.35, 7.11], [-6.55, 0.48, 6.93], [-10.31, 2.27, 8.09], [-9.34, 4.07, 8.23], [-10.16, 0.23, 8.37], [-7.68, 2.7, 8.62], [-5.31, 5.78, 8.69], [-3.46, -1.55, 8.8], [-8.98, 0.66, 10.16], [-6.34, 0.75, 10.23], [-9.34, 3.63, 10.31], [-2.23, -1.01, 10.47], [-7.63, 2.38, 10.66], [-6.7, 4.19, 10.9], [-4.96, 5.94, 11.63], [-10.19, 0.52, 11.94], [-4.96, 3.95, 12.12], [-3.14, -0.68, 12.24], [-6.19, 2.16, 12.34], [-8.84, 2.22, 12.39], [-4.5, -2.83, 13.79], [-6.33, 4.47, 13.84], [-10.2, 0.07, 13.94], [-7.56, 2.68, 14.06], [-3.15, -1.13, 14.24], [-7.57, 0.68, 14.56], [-5.79, 2.43, 15.25], [-4.91, 4.24, 15.56], [-5.8, 0.43, 15.75], [-8.45, 3.04, 15.87], [-6.21, 5.88, 15.96], [-4.38, -1.3, 16.01], [-9.81, 0.89, 17.42], [-7.16, 0.95, 17.47], [-4.92, 3.79, 17.56], [-3.1, -0.84, 17.68], [-8.46, 2.59, 17.87], [-7.58, 4.4, 18.18], [-5.82, 6.15, 18.88], [-5.72, 0.73, 19.15], [-5.82, 4.13, 19.34], [-3.98, -0.47, 19.5], [-7.03, 2.36, 19.61], [-9.67, 2.44, 19.65], [-5.38, -2.62, 21.04], [-7.21, 4.64, 21.13], [-5.7, 0.32, 21.15], [-8.44, 2.89, 21.36], [-3.99, -0.9, 21.55], [-8.43, 0.88, 21.82], [-6.69, 2.6, 22.64], [-5.81, 4.46, 22.76], [-6.68, 0.51, 22.85], [-9.37, 3.21, 23.14], [-2.58, -1.06, 23.22], [-5.24, -1.06, 23.23], [-2.73, 4.17, 6.6], [-11.63, -2.98, 6.65], [-14.43, -0.1, 6.73], [-12.8, -4.66, 6.97], [-12.89, -1.35, 7.11], [-1.25, 0.48, 6.93], [-5.01, 2.27, 8.09], [-4.04, 4.07, 8.23], [-4.87, 0.23, 8.37], [-2.39, 2.7, 8.62], [-11.43, -1.46, 8.69], [-14.05, -1.55, 8.8], [-3.68, 0.66, 10.16], [-1.04, 0.75, 10.23], [-4.04, 3.63, 10.31], [-12.82, -1.01, 10.47], [-2.33, 2.38, 10.66], [-12.82, -3.05, 10.9], [-11.07, -1.29, 11.63], [-4.9, 0.52, 11.94], [-11.08, -3.29, 12.12], [-13.73, -0.68, 12.24], [-12.31, -5.08, 12.34], [-3.54, 2.22, 12.39], [-3.68, 4.41, 13.79], [-12.45, -2.77, 13.84], [-4.91, 0.07, 13.94], [-2.26, 2.68, 14.06], [-13.74, -1.13, 14.24], [-2.27, 0.68, 14.56], [-11.91, -4.81, 15.25], [-11.02, -3.0, 15.56], [-0.5, 0.43, 15.75], [-3.16, 3.04, 15.87], [-12.32, -1.36, 15.96], [-14.97, -1.3, 16.01], [-4.52, 0.89, 17.42], [-1.87, 0.95, 17.47], [-11.03, -3.45, 17.56], [-13.69, -0.84, 17.68], [-3.17, 2.59, 17.87], [-13.7, -2.83, 18.18], [-11.94, -1.08, 18.9], [-11.86, -6.49, 19.15], [-11.94, -3.11, 19.36], [-14.61, -0.49, 19.49], [-1.74, 2.36, 19.6], [-4.38, 2.43, 19.65], [-4.6, 4.61, 21.0], [-13.32, -2.61, 21.09], [-0.46, 0.34, 21.17], [-3.17, 2.93, 21.44], [-14.62, -0.97, 21.5], [-3.13, 0.93, 21.88], [-12.79, -4.6, 22.67], [-11.83, -2.77, 22.78], [-1.31, 0.59, 22.91], [-4.04, 3.5, 23.2], [-13.24, -1.2, 23.17], [-4.52, 6.1, 23.12], [-8.85, -3.07, 6.6], [-6.33, -2.98, 6.65], [-9.13, -0.1, 6.73], [-7.51, -4.66, 6.97], [-7.6, -1.35, 7.11], [-11.84, 0.48, 6.93], [-11.13, -4.97, 8.09], [-10.16, -3.16, 8.23], [-15.46, 0.23, 8.37], [-8.51, -4.54, 8.62], [-6.13, -1.46, 8.69], [-8.76, -1.55, 8.8], [-14.27, 0.66, 10.16], [-11.63, 0.75, 10.23], [-10.16, -3.61, 10.31], [-7.52, -1.01, 10.47], [-8.45, -4.85, 10.66], [-7.52, -3.05, 10.9], [-5.78, -1.29, 11.63], [-11.01, -6.72, 11.94], [-5.78, -3.29, 12.12], [-8.44, -0.68, 12.24], [-11.49, 2.16, 12.34], [-9.66, -5.02, 12.39], [-9.8, -2.83, 13.79], [-7.15, -2.77, 13.84], [-15.5, 0.07, 13.94], [-8.38, -4.56, 14.06], [-8.45, -1.13, 14.24], [-12.86, 0.68, 14.56], [-11.08, 2.43, 15.25], [-5.73, -3.0, 15.56], [-11.09, 0.43, 15.75], [-9.27, -4.2, 15.87], [-7.03, -1.36, 15.96], [-9.67, -1.3, 16.01], [-10.63, -6.35, 17.42], [-12.46, 0.95, 17.47], [-5.74, -3.45, 17.56], [-8.39, -0.84, 17.68], [-9.28, -4.65, 17.87], [-8.4, -2.83, 18.18], [-6.63, -1.08, 18.89], [-11.03, 0.72, 19.17], [-6.65, -3.1, 19.35], [-9.3, -0.49, 19.5], [-7.86, -4.88, 19.6], [-10.5, -4.81, 19.65], [-10.68, -2.63, 21.02], [-8.02, -2.66, 21.08], [-11.03, 0.38, 21.18], [-9.27, -4.34, 21.39], [-9.33, -0.96, 21.55], [-13.73, 0.86, 21.81], [-7.55, -4.62, 22.74], [-6.57, -2.81, 22.74], [-12.01, 0.51, 22.91], [-10.11, -3.85, 23.19], [-7.83, -1.19, 23.06], [-10.64, -1.04, 23.16], [-1.62, 1.34, 44.6], [-2.45, 3.33, 42.83], [-11.98, -5.24, 41.06], [-4.57, 1.96, 41.39], [-4.17, -0.29, 39.61], [-11.95, -2.7, 38.05], [-2.27, 0.91, 37.74], [-2.41, 3.35, 36.21], [-11.72, -5.07, 34.67], [-4.28, 2.17, 34.37], [-4.14, -0.27, 32.83], [-11.95, -2.7, 31.29], [-2.27, 0.91, 30.99], [-2.34, 3.16, 29.16], [-11.13, -4.88, 28.39], [-3.11, 1.39, 26.79], [-4.12, -0.88, 25.24], [-12.18, -2.98, 25.48], [-7.33, -2.28, 44.6], [-8.15, -0.29, 42.83], [-6.27, -1.62, 41.06], [-10.28, -1.66, 41.39], [-9.87, -3.91, 39.61], [-6.24, 0.92, 38.05], [-7.97, -2.71, 37.74], [-8.11, -0.27, 36.21], [-6.01, -1.46, 34.67], [-9.99, -1.45, 34.37], [-9.85, -3.88, 32.83], [-6.24, 0.92, 31.29], [-7.97, -2.71, 30.99], [-8.05, -0.32, 29.3], [-5.46, -1.24, 28.35], [-9.36, -1.63, 27.22], [-9.52, -3.96, 25.39], [-6.55, 0.84, 25.49], [-3.86, 4.96, 44.6], [-4.69, 6.95, 42.83], [-14.21, -1.62, 41.06], [-6.81, 5.58, 41.39], [-6.4, 3.32, 39.61], [-14.18, 0.92, 38.05], [-4.51, 4.53, 37.74], [-4.64, 6.96, 36.21], [-13.95, -1.46, 34.67], [-6.52, 5.78, 34.37], [-6.38, 3.35, 32.83], [-14.18, 0.92, 31.29], [-4.51, 4.53, 30.99], [-4.64, 7.03, 29.5], [-14.5, -1.72, 27.72], [-6.44, 4.37, 25.56], [-9.06, 2.31, 25.16], [-11.2, -6.39, 25.21], [-9.57, 1.34, 44.6], [-10.39, 3.33, 42.83], [-8.51, 2.0, 41.06], [-12.52, 1.96, 41.39], [-12.11, -0.29, 39.61], [-8.48, 4.54, 38.05], [-10.21, 0.91, 37.74], [-10.35, 3.35, 36.21], [-8.25, 2.16, 34.67], [-12.22, 2.17, 34.37], [-12.09, -0.27, 32.83], [-8.48, 4.54, 31.29], [-10.21, 0.91, 30.99], [-10.35, 3.44, 29.56], [-8.39, 2.28, 27.98], [-11.78, 0.98, 25.6], [-3.34, 5.17, 24.81], [-6.52, -2.86, 25.53]], "relaxed_positions_A": [[-8.02, 4.17, 6.6], [-5.51, 4.26, 6.65], [-3.84, -0.1, 6.73], [-6.69, 2.58, 6.97], [-2.31, -1.35, 7.11], [-6.55, 0.48, 6.93], [-10.31, 2.27, 8.09], [-9.34, 4.07, 8.23], [-10.16, 0.23, 8.37], [-7.68, 2.7, 8.62], [-5.31, 5.78, 8.69], [-3.46, -1.55, 8.8], [-8.98, 0.66, 10.16], [-6.34, 0.75, 10.23], [-9.34, 3.63, 10.31], [-2.23, -1.01, 10.47], [-7.63, 2.38, 10.66], [-6.7, 4.19, 10.9], [-4.96, 5.94, 11.63], [-10.19, 0.52, 11.94], [-4.96, 3.95, 12.12], [-3.14, -0.68, 12.24], [-6.19, 2.16, 12.34], [-8.84, 2.22, 12.39], [-4.5, -2.83, 13.79], [-6.33, 4.47, 13.84], [-10.2, 0.07, 13.94], [-7.56, 2.68, 14.06], [-3.15, -1.13, 14.24], [-7.57, 0.68, 14.56], [-5.79, 2.43, 15.25], [-4.91, 4.24, 15.56], [-5.8, 0.43, 15.75], [-8.45, 3.04, 15.87], [-6.21, 5.88, 15.96], [-4.38, -1.3, 16.01], [-9.81, 0.89, 17.42], [-7.16, 0.95, 17.47], [-4.92, 3.79, 17.56], [-3.1, -0.84, 17.68], [-8.46, 2.59, 17.87], [-7.58, 4.4, 18.18], [-5.81, 6.15, 18.88], [-5.73, 0.73, 19.15], [-5.81, 4.13, 19.35], [-3.96, -0.46, 19.5], [-7.04, 2.35, 19.6], [-9.67, 2.44, 19.65], [-5.36, -2.62, 21.02], [-7.2, 4.62, 21.09], [-5.7, 0.32, 21.14], [-8.43, 2.89, 21.34], [-3.98, -0.91, 21.51], [-8.42, 0.88, 21.84], [-6.67, 2.59, 22.66], [-5.79, 4.46, 22.73], [-6.68, 0.5, 22.85], [-9.33, 3.26, 23.13], [-2.61, -1.16, 23.16], [-5.26, -1.07, 23.18], [-2.73, 4.17, 6.6], [-11.63, -2.98, 6.65], [-14.43, -0.1, 6.73], [-12.8, -4.66, 6.97], [-12.89, -1.35, 7.11], [-1.25, 0.48, 6.93], [-5.01, 2.27, 8.09], [-4.04, 4.07, 8.23], [-4.87, 0.23, 8.37], [-2.39, 2.7, 8.62], [-11.43, -1.46, 8.69], [-14.05, -1.55, 8.8], [-3.68, 0.66, 10.16], [-1.04, 0.75, 10.23], [-4.04, 3.63, 10.31], [-12.82, -1.01, 10.47], [-2.33, 2.38, 10.66], [-12.82, -3.05, 10.9], [-11.07, -1.29, 11.63], [-4.9, 0.52, 11.94], [-11.08, -3.29, 12.12], [-13.73, -0.68, 12.24], [-12.31, -5.08, 12.34], [-3.54, 2.22, 12.39], [-3.68, 4.41, 13.79], [-12.45, -2.77, 13.84], [-4.91, 0.07, 13.94], [-2.26, 2.68, 14.06], [-13.74, -1.13, 14.24], [-2.27, 0.68, 14.56], [-11.91, -4.81, 15.25], [-11.02, -3.0, 15.56], [-0.5, 0.43, 15.75], [-3.16, 3.04, 15.87], [-12.32, -1.36, 15.96], [-14.97, -1.3, 16.01], [-4.52, 0.89, 17.42], [-1.87, 0.95, 17.47], [-11.03, -3.45, 17.56], [-13.69, -0.84, 17.68], [-3.17, 2.59, 17.87], [-13.7, -2.83, 18.18], [-11.93, -1.08, 18.89], [-11.86, -6.51, 19.19], [-11.95, -3.11, 19.36], [-14.6, -0.49, 19.5], [-1.75, 2.36, 19.6], [-4.38, 2.44, 19.66], [-4.59, 4.63, 20.99], [-13.31, -2.59, 21.07], [-0.47, 0.34, 21.21], [-3.14, 2.92, 21.42], [-14.65, -0.94, 21.52], [-3.12, 0.92, 21.89], [-12.74, -4.6, 22.62], [-11.84, -2.76, 22.74], [-1.37, 0.59, 23.02], [-3.98, 3.54, 23.17], [-13.24, -1.21, 23.16], [-4.55, 6.12, 23.19], [-8.85, -3.07, 6.6], [-6.33, -2.98, 6.65], [-9.13, -0.1, 6.73], [-7.51, -4.66, 6.97], [-7.6, -1.35, 7.11], [-11.84, 0.48, 6.93], [-11.13, -4.97, 8.09], [-10.16, -3.16, 8.23], [-15.46, 0.23, 8.37], [-8.51, -4.54, 8.62], [-6.13, -1.46, 8.69], [-8.76, -1.55, 8.8], [-14.27, 0.66, 10.16], [-11.63, 0.75, 10.23], [-10.16, -3.61, 10.31], [-7.52, -1.01, 10.47], [-8.45, -4.85, 10.66], [-7.52, -3.05, 10.9], [-5.78, -1.29, 11.63], [-11.01, -6.72, 11.94], [-5.78, -3.29, 12.12], [-8.44, -0.68, 12.24], [-11.49, 2.16, 12.34], [-9.66, -5.02, 12.39], [-9.8, -2.83, 13.79], [-7.15, -2.77, 13.84], [-15.5, 0.07, 13.94], [-8.38, -4.56, 14.06], [-8.45, -1.13, 14.24], [-12.86, 0.68, 14.56], [-11.08, 2.43, 15.25], [-5.73, -3.0, 15.56], [-11.09, 0.43, 15.75], [-9.27, -4.2, 15.87], [-7.03, -1.36, 15.96], [-9.67, -1.3, 16.01], [-10.63, -6.35, 17.42], [-12.46, 0.95, 17.47], [-5.74, -3.45, 17.56], [-8.39, -0.84, 17.68], [-9.28, -4.65, 17.87], [-8.4, -2.83, 18.18], [-6.62, -1.09, 18.87], [-11.03, 0.72, 19.18], [-6.65, -3.1, 19.35], [-9.28, -0.48, 19.51], [-7.86, -4.88, 19.59], [-10.5, -4.81, 19.65], [-10.67, -2.61, 20.98], [-7.99, -2.66, 21.07], [-11.03, 0.4, 21.2], [-9.25, -4.34, 21.36], [-9.33, -0.96, 21.56], [-13.7, 0.87, 21.79], [-7.55, -4.6, 22.8], [-6.55, -2.8, 22.72], [-12.02, 0.51, 22.95], [-10.08, -3.78, 23.12], [-7.84, -1.21, 23.07], [-10.64, -1.05, 23.15], [-1.54, 1.44, 44.82], [-2.36, 3.43, 43.05], [-11.89, -5.14, 41.28], [-4.49, 2.06, 41.62], [-4.08, -0.2, 39.83], [-11.86, -2.6, 38.28], [-2.18, 1.01, 37.97], [-2.32, 3.44, 36.44], [-11.63, -4.98, 34.9], [-4.19, 2.26, 34.59], [-4.06, -0.17, 33.06], [-11.86, -2.6, 31.52], [-2.18, 1.01, 31.21], [-2.24, 3.43, 29.68], [-11.55, -5.03, 28.34], [-2.71, 1.3, 25.43], [-4.08, -1.05, 25.07], [-12.06, -2.93, 25.48], [-7.24, -2.18, 44.82], [-8.07, -0.19, 43.05], [-6.18, -1.52, 41.28], [-10.19, -1.56, 41.62], [-9.78, -3.82, 39.83], [-6.16, 1.01, 38.28], [-7.89, -2.61, 37.97], [-8.02, -0.18, 36.44], [-5.92, -1.36, 34.9], [-9.9, -1.36, 34.59], [-9.76, -3.79, 33.06], [-6.16, 1.01, 31.52], [-7.89, -2.61, 31.21], [-7.98, -0.27, 29.46], [-5.37, -1.14, 28.47], [-9.24, -1.94, 27.6], [-9.31, -3.75, 25.2], [-6.54, 0.78, 25.52], [-3.77, 5.05, 44.82], [-4.6, 7.05, 43.05], [-14.12, -1.52, 41.28], [-6.72, 5.68, 41.62], [-6.32, 3.42, 39.83], [-14.1, 1.01, 38.28], [-4.42, 4.63, 37.97], [-4.56, 7.06, 36.44], [-13.87, -1.36, 34.9], [-6.43, 5.88, 34.59], [-6.29, 3.45, 33.06], [-14.1, 1.01, 31.52], [-4.42, 4.63, 31.21], [-4.54, 7.07, 29.72], [-14.61, -1.83, 27.84], [-6.38, 4.32, 25.58], [-8.93, 2.38, 25.14], [-10.55, -6.31, 25.06], [-9.48, 1.44, 44.82], [-10.3, 3.43, 43.05], [-8.42, 2.09, 41.28], [-12.43, 2.06, 41.62], [-12.02, -0.2, 39.83], [-8.39, 4.63, 38.28], [-10.12, 1.01, 37.97], [-10.26, 3.44, 36.44], [-8.16, 2.26, 34.9], [-12.14, 2.26, 34.59], [-12.0, -0.17, 33.06], [-8.39, 4.63, 31.52], [-10.12, 1.01, 31.21], [-10.26, 3.55, 29.73], [-8.42, 2.27, 28.07], [-11.4, 0.92, 25.6], [-3.28, 5.16, 24.81], [-6.45, -2.83, 25.56]], "largest_force_eV_per_A": 0.025}, "notes_on_the_results": {"warnings": ["The joined cell has rearranged, moving an atom of Ca in CaBr₂ by 3.6 Å, and another search could end elsewhere.", "The crystals have begun to react or mix, and the values include that. These atoms have lost at least half of their shortest bonds to their own crystal, and are bonded to the other: 1 Br of CaBr₂ (from Ca to Zr)."]}, "run_times": ["structure search with the learned potential PET-MAD and D3 (252 atoms): 548 s on 16 vCPUs (Intel Xeon).", "r²SCAN+rVV10 potentials and edges of a bulk crystal in our DFT code, 2 runs (6 to 12 atoms): 4 to 6 s each on 16 vCPUs (AMD EPYC).", "HSE06 band edges of a bulk crystal in our DFT code, 2 runs (6 to 12 atoms): 7 to 9 s each on 16 vCPUs (AMD EPYC).", "r²SCAN+rVV10 relaxation of a slab in our DFT code, 3 runs (72 to 252 atoms): 113 to 2,458 s each on 16 vCPUs (Intel Xeon).", "r²SCAN+rVV10 single point of a slab in our DFT code (252 atoms): 290 s on 60 vCPUs (Intel Xeon).", "r²SCAN+rVV10 single point of a slab in our DFT code, 2 runs (72 to 180 atoms): 41 to 178 s each on 16 vCPUs (AMD EPYC, Intel Xeon)."]}